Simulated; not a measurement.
{"material": "Cmcm BaPd(010) on Pa-3 ZnSe₂(100)", "family": "metals on semiconductors and insulators", "design": {"substrate": "ZnSe2", "film": "BaPd", "fit": 1}, "method": "One abrupt interface between two stoichiometric slabs in vacuum, at 0 K, with the film strained to the substrate. Indices are on the axes of each space group's standard setting. Each crystal was relaxed beforehand in r²SCAN+rVV10 in VASP. The learned potential PET-MAD ranked its faces and endings, and with D3 chose the arrangement, and but for magnetic metals and some other magnets set the film's thinning and inner displacements and each slab's far face, which DFT holds as they are. r²SCAN+rVV10 in our DFT code (PAW, 480 eV, dipole correction) relaxed up to 6 Å on each side of the interface, and the same atoms of each slab alone, for up to three pairs of endings. The values are those of the pair with the highest work of separation less the cost of its two cuts, which is the potential's less what the bare slabs gain in DFT. Band edges are those of the unstrained bulk crystals in HSE06, plus any spin–orbit shift from r²SCAN in VASP, lined up by the atoms' potentials in each slab's middle, and followed to the interface along any field there.", "check_against_measurements": {"summary": "The barriers were compared with published measurements on 249 pairs, whatever face was measured and with a pair's two barriers related by its measured gap, and were 0.45 eV off for electrons and 0.53 for holes (root mean square), with the largest misses on wide gaps. Their differences between two substrates under one metal beat predicting none, though for electrons only narrowly without the gaps of over 5 eV, but those between two metals on one substrate didn't: they were 0.44 eV off against 0.38, though 70% of those measured at 0.2 eV or more had the right sign. The works were compared with those of 62 pairs, mostly from liquid drops on ceramics or glass and then raised by 28% (the median by which the solid metals' calculated surface energies exceed their liquids' measured surface tensions), and were 0.76 J/m² too high on average, most of all on nitrides, SiC and diamond, and their differences were worse than predicting none (1.04 against 0.54 J/m²). The dipole is unchecked. Where two metals' barriers were calculated to differ by 0.65 eV or more, the measured difference was typically a third of that, so a ranking of metals is the calculation's, and may not hold in real contacts. The 25 electron barriers that were calculated at 0.6 eV or less, with 1.5 eV or more for holes, were 0.5 eV too low on average. About a fifth of the library was added after this comparison: most of its magnets, ordered alloys and semimetals, every crystal of over 24 atoms, and those with Pr, Nd or a noble gas. Eleven electron barriers with those metals, seven of them Cr's, were then 0.77 eV off, or 0.43 without Cr on BN, which was 2.2 eV too low. Three more were stopped unfinished.", "properties": {"electron barrier": {"bar": "missed, with an error in a change of substrate of 0.63 eV, against a bar of 0.40 and 1.31 for predicting no change", "least_change_taken_as_resolved": "0.65 eV"}, "hole barrier": {"bar": "missed, with an error in a change of substrate of 0.80 eV, against a bar of 0.40 and 1.71 for predicting no change", "least_change_taken_as_resolved": "0.8 eV"}}, "failed": {"a barrier's change between two metals on one substrate": "an error of 0.44 eV, against a bar of 0.40 and 0.38 for predicting no change", "work of separation": "an error in a change of 1.04 J/m², against a bar of 0.45 and 0.54 for predicting no change"}}, "known_limit": "Against measurements of liquid metals on crystals with a gap, this method's works of separation did worse than predicting no change. They are those of ideal, clean faces, and can be many times the measured ones, above all on diamond, SiC and nitrides.", "warnings": ["Nothing tests how far the two crystals would react in time, or whether this interface could be grown. Other faces, endings or oxygen contents can give very different values."], "caution": "Some of these results are doubtful; see the notes after them.", "substrate": {"formula": "ZnSe2", "space_group": "Pa-3", "lattice_lengths_A": [6.28, 6.28, 6.28], "face": "(100)", "cells_in_the_ending": 1, "outer_planes_before_relaxing": "Se₂, Zn₂ at 0.7 Å, Se₂ at 1.4 Å", "on_the_relaxed_bare_face": "each element's outermost atom lies at a depth of 0.0 Å for Se and 1.0 Å for Zn", "hse06_gap_eV": 1.65, "r2scan_rvv10_gap_without_spin_orbit_coupling_eV": 1.12, "spin_orbit_coupling_included": true, "bare_ionisation_energy_eV": 5.35, "bare_electron_affinity_eV": 3.7}, "film": {"formula": "BaPd", "space_group": "Cmcm", "lattice_lengths_A": [4.395, 11.812, 4.611], "face": "(010)", "cells_in_the_ending": 1, "outer_planes_before_relaxing": "Ba, Pd at 0.8 Å, Pd at 2.5 Å", "on_the_relaxed_bare_face": "each element's outermost atom lies at a depth of 0.0 Å for Ba and 1.0 Å for Pd", "note": "The lattice lengths are the unstrained crystal's, and the bare levels the strained film's.", "bare_work_function_eV": 2.14}, "fit": "2 cells of BaPd(010) on 1 of ZnSe₂(100), with [101] along [010], in 39.4 Å² and 64 atoms; the film is strained by +1.0% and −3.7% in the plane and +2.3% along its normal", "values": {"electron_barrier_eV": 1.55, "hole_barrier_eV": 0.11, "work_of_separation_J_per_m2": 3.0, "shortest_distance_across_A": 2.49, "interface_dipole_eV": -3.1}, "standard_errors": {"electron_barrier_eV": 0.2, "hole_barrier_eV": 0.2, "interface_dipole_eV": 0.2}, "definitions": {"electron_barrier_eV": "The substrate's conduction edge less the Fermi level.", "hole_barrier_eV": "The Fermi level less the substrate's valence edge.", "work_of_separation_J_per_m2": "The energy to part the interface into two relaxed slabs, with the film still strained.", "shortest_distance_across_A": "The shortest distance between an atom of the substrate and one of the film.", "interface_dipole_eV": "How far joining raises the film's levels against the substrate's, from where a common vacuum level puts them.", "standard_errors": "Rough allowances for tied endings, a field in a slab, charge in r²SCAN's bands or a semimetal's gap on the k-mesh. They aren't statistical, and leave out the method's own error."}, "search": ["the learned potential PET-MAD, with D3's dispersion, relaxed 32 placings, and has a work of separation of 3.11 J/m² for this one", "ZnSe₂ ends, before relaxing and in one cell of its face, in Se₂, Zn₂ at 0.7 Å, Se₂ at 1.4 Å", "BaPd ends, before relaxing and in one cell of its face, in Ba, Pd at 0.8 Å, Pd at 2.5 Å"], "other_endings": [], "bonding": "shortest distance across 2.49 Å (Pd–Se, the film's atom first); contacts within 1.17 times their covalent radii and 0.7 Å of both atoms' shortest: Pd–Se 5.1 per nm² at 2.49 Å, Ba–Se 15.2 per nm² at 3.17–3.19 Å", "structure": {"cell_A": [[6.28, 0.0, 0.0], [0.0, 6.28, 0.0], [0.0, 0.0, 50.4]], "symbols": "Se Se Zn Zn Se Se Se Se Zn Zn Se Se Se Se Zn Zn Se Se Se Se Zn Zn Se Se Se Se Zn Zn Se Se Se Se Zn Zn Se Se Se Se Zn Zn Se Se Se Se Zn Zn Se Se Ba Pd Pd Ba Ba Pd Pd Ba Ba Pd Pd Ba Ba Pd Pd Ba", "substrate_atoms": 48, "positions_from_the_learned_potential_A": [[3.84, 3.96, 7.67], [5.58, 0.82, 7.67], [6.07, 3.19, 8.64], [3.36, 0.04, 8.63], [2.44, 2.52, 8.96], [0.7, 5.67, 8.96], [3.85, 5.58, 10.95], [5.58, 2.44, 10.95], [0.07, 6.25, 11.47], [3.08, 3.11, 11.46], [2.45, 0.69, 12.25], [0.69, 3.83, 12.25], [3.82, 3.82, 14.0], [5.6, 0.68, 14.0], [0.0, 3.14, 14.69], [3.14, 0.0, 14.69], [2.46, 2.46, 15.37], [0.68, 5.6, 15.37], [3.82, 5.6, 17.14], [5.6, 2.46, 17.14], [0.0, 0.0, 17.83], [3.14, 3.14, 17.83], [2.46, 0.68, 18.51], [0.68, 3.82, 18.51], [3.82, 3.82, 20.28], [5.6, 0.68, 20.28], [0.0, 3.14, 20.97], [3.14, 0.0, 20.97], [2.46, 2.46, 21.65], [0.68, 5.6, 21.65], [3.82, 5.6, 23.42], [5.6, 2.46, 23.42], [0.0, 0.0, 24.11], [3.14, 3.14, 24.11], [2.46, 0.68, 24.79], [0.68, 3.82, 24.79], [3.84, 3.84, 26.5], [5.57, 0.7, 26.5], [6.25, 3.15, 27.3], [3.17, 0.01, 27.29], [2.5, 2.49, 27.9], [0.63, 5.64, 27.9], [3.41, 5.77, 29.74], [5.99, 2.63, 29.74], [5.68, 0.26, 29.92], [3.72, 3.4, 29.92], [3.04, 2.63, 32.21], [0.08, 5.76, 32.21], [6.27, 5.91, 42.73], [3.13, 5.91, 41.76], [1.56, 1.2, 40.17], [1.56, 4.33, 39.34], [1.56, 1.2, 36.7], [1.54, 4.36, 36.19], [6.24, 5.93, 34.69], [6.23, 2.67, 32.94], [3.13, 2.77, 42.73], [6.27, 2.77, 41.76], [4.7, 4.34, 40.17], [4.7, 1.19, 39.34], [4.7, 4.34, 36.72], [4.68, 1.21, 36.21], [3.12, 2.79, 34.69], [3.17, 5.81, 32.94]], "relaxed_positions_A": [[3.84, 3.96, 7.67], [5.58, 0.82, 7.67], [6.07, 3.19, 8.64], [3.36, 0.04, 8.63], [2.44, 2.52, 8.96], [0.7, 5.67, 8.96], [3.85, 5.58, 10.95], [5.58, 2.44, 10.95], [0.07, 6.25, 11.47], [3.08, 3.11, 11.46], [2.45, 0.69, 12.25], [0.69, 3.83, 12.25], [3.82, 3.82, 14.0], [5.6, 0.68, 14.0], [0.0, 3.14, 14.69], [3.14, 0.0, 14.69], [2.46, 2.46, 15.37], [0.68, 5.6, 15.37], [3.82, 5.6, 17.14], [5.6, 2.46, 17.14], [0.0, 0.0, 17.83], [3.14, 3.14, 17.83], [2.46, 0.68, 18.51], [0.68, 3.82, 18.51], [3.82, 3.82, 20.28], [5.6, 0.68, 20.28], [0.0, 3.14, 20.97], [3.14, 0.0, 20.97], [2.46, 2.46, 21.65], [0.68, 5.6, 21.65], [3.82, 5.6, 23.42], [5.6, 2.46, 23.42], [0.0, 0.0, 24.11], [3.14, 3.14, 24.11], [2.46, 0.68, 24.79], [0.68, 3.82, 24.79], [3.84, 3.84, 26.52], [5.58, 0.71, 26.52], [6.25, 3.15, 27.29], [3.17, 0.01, 27.29], [2.5, 2.49, 27.91], [0.63, 5.63, 27.91], [3.42, 5.78, 29.76], [5.99, 2.65, 29.76], [5.7, 0.27, 29.92], [3.72, 3.41, 29.92], [3.06, 2.63, 32.25], [0.07, 5.77, 32.25], [6.28, 5.91, 42.87], [3.14, 5.91, 41.9], [1.57, 1.2, 40.31], [1.57, 4.34, 39.48], [1.57, 1.2, 36.82], [1.55, 4.35, 36.2], [6.24, 5.94, 34.74], [6.24, 2.67, 32.94], [3.14, 2.77, 42.87], [6.28, 2.77, 41.9], [4.71, 4.34, 40.31], [4.71, 1.2, 39.48], [4.71, 4.34, 36.84], [4.69, 1.22, 36.21], [3.12, 2.79, 34.73], [3.16, 5.81, 32.94]], "largest_force_eV_per_A": 0.02}, "notes_on_the_results": {"warnings": ["The Fermi level has reached r²SCAN's own valence band, whose carriers hold it back, so the barriers are less sure. The edges are read just behind the relaxed atoms.", "The joined cell has rearranged, moving an atom of Se in ZnSe₂ by 2.4 Å, and another search could end elsewhere.", "The crystals have begun to react or mix, and the values include that. These atoms have lost at least half of their shortest bonds to their own crystal, and are bonded to the other: 2 Se of ZnSe₂ (from Zn to Pd)."]}, "run_times": ["structure search with the learned potential PET-MAD and D3 (64 atoms): 163 s on 16 vCPUs (AMD EPYC).", "r²SCAN+rVV10 potentials and edges of a bulk crystal in our DFT code (12 atoms): 4 s on 16 vCPUs (AMD EPYC).", "HSE06 band edges of a bulk crystal in our DFT code (12 atoms): 35 s on 16 vCPUs (Intel Xeon).", "r²SCAN+rVV10 relaxation of a slab in our DFT code, 2 runs (48 to 64 atoms): 91 to 457 s each on 16 vCPUs (AMD EPYC, Intel Xeon).", "r²SCAN+rVV10 single point of a slab in our DFT code, 2 runs (48 to 64 atoms): 108 to 353 s each on 16 vCPUs (AMD EPYC, Intel Xeon).", "r²SCAN+rVV10 relaxation of a slab in our DFT code (16 atoms): 115 s on 16 vCPUs (Intel Xeon).", "r²SCAN+rVV10 single point of a slab in our DFT code (16 atoms): 85 s on 16 vCPUs (Intel Xeon)."]}